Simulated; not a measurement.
{"formula": "Mo3As7", "space_group": "Im-3m", "property": "Bader charges", "method": {"name": "r²SCAN, with Bader's analysis of the density", "program": "our DFT code", "known_error": "In our tests on over 100 crystals, our DFT code's and VASP's mean charges of an element differed by 0.01 e in the median, and by about 0.3 e at most, in perchlorates, where our DFT code's match a calculation with all the electrons."}, "notes": ["Sites are numbered by element in the order of the structure's list, and are given only where an element's atoms differ by 0.05 e or more.", "A Bader charge is not an oxidation state: in a salt it's usually smaller, and in an alloy it also counts how the atoms share the space.", "Our own script averages the atoms' charges, and gives any maximum of the density on a bond between two like atoms of a non-metal or metalloid to those atoms.", "Electrons between the atoms, as in an electride, count as an atom's unless the density has a maximum there."], "structure": {"cell": {"a": 8.879}, "sites": [["Mo", "12e", 0.3371, 0, 0], ["As", "12d", 0.25, 0, 0.5], ["As", "16f", 0.1689, 0.1689, 0.1689]], "relaxed_in": "r²SCAN", "starting_structure": "a guess, made by putting other elements into another crystal's structure, and relaxing or resizing it with learned potentials"}, "values": {"mean_charges_e": {"Mo": 0.77, "As": -0.33}, "charges_of_unlike_sites_e": {"As1": -0.43, "As2": -0.26}, "mean_basin_volumes_Å3": {"Mo": 14.1, "As": 19.0}}, "ground_state": {"method": "r²SCAN", "program": "our DFT code", "energy_above_hull_meV_per_atom": 82, "magnetic_order": "none"}, "run_times": {"this_property": ["Our DFT code, r²SCAN single point with Bader charges (20 atoms, 7×7×7 k-mesh): 58 s on 4 vCPUs (Intel Xeon)."]}}